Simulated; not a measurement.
{"series": "The head-to-tail 90° wall on (101), a twin that exchanges a and c, by the operation (c,b,a), moving so that each oxygen stays within its own tetrahedron of cations, in crystals of the fluorite family on their own lattices", "what_changes": "the crystal", "about": "These values are gathered from the members' own records, and the series may have further members that aren't given here. A pair of members is compared in the methods that have both. The methods disagree on it if two put it in opposite orders, each by more than any stated margin, and it's otherwise too close to tell if one is within that margin. Signs are counted likewise. A percentage is null where the mean size is within the margin. Agreement between methods doesn't show that they're right.", "quantities": [{"quantity": "the wall's energy, in mJ/m²", "methods_and_checks": ["Plane-wave PAW DFT at 0 K in the DFT code. r²SCAN+rVV10, r²SCAN and PBEsol each have their own structures, and the LDA and HSE06 are single points on the first's, scaled to their own lattices. No directly measured wall energy was found to check these against."], "members": [{"member": "HfO₂", "r²SCAN+rVV10": 445.6, "r²SCAN": 441.4, "PBEsol": 405.8, "LDA": 415.1, "HSE06": 437.9}, {"member": "Hf₀.₅Zr₀.₅O₂ (ordered, in planes that alternate along b)", "r²SCAN+rVV10": 369.6, "r²SCAN": 367.3, "PBEsol": 342.5, "LDA": 341.5, "HSE06": 380.5}, {"member": "ZrO₂", "r²SCAN+rVV10": 383.6, "r²SCAN": 381.0, "PBEsol": 353.7, "LDA": 355.5, "HSE06": 387.6}], "agreement": {"margin": 2.0, "all methods": {"on_each_member's_sign": {"agree": 3, "disagree": 0}, "on_each_pair's_order": {"agree": 3, "disagree": 0}}, "r²SCAN against r²SCAN+rVV10": {"on_each_member's_sign": {"agree": 3, "disagree": 0}, "on_each_pair's_order": {"agree": 3, "disagree": 0}, "mean_difference": -3.03, "mean_absolute_difference_as_percent_of_the_mean_size": 0.8, "mean_absolute_difference_in_changes_between_members_as_percent_of_their_mean_size": 2.5}, "PBEsol against r²SCAN+rVV10": {"on_each_member's_sign": {"agree": 3, "disagree": 0}, "on_each_pair's_order": {"agree": 3, "disagree": 0}, "mean_difference": -32.3, "mean_absolute_difference_as_percent_of_the_mean_size": 8.1, "mean_absolute_difference_in_changes_between_members_as_percent_of_their_mean_size": 16.7}, "LDA against r²SCAN+rVV10": {"on_each_member's_sign": {"agree": 3, "disagree": 0}, "on_each_pair's_order": {"agree": 3, "disagree": 0}, "mean_difference": -28.9, "mean_absolute_difference_as_percent_of_the_mean_size": 7.2, "mean_absolute_difference_in_changes_between_members_as_percent_of_their_mean_size": 3.2}, "HSE06 against r²SCAN+rVV10": {"on_each_member's_sign": {"agree": 3, "disagree": 0}, "on_each_pair's_order": {"agree": 3, "disagree": 0}, "mean_difference": 2.4, "mean_absolute_difference_as_percent_of_the_mean_size": 1.9, "mean_absolute_difference_in_changes_between_members_as_percent_of_their_mean_size": 24.5}}}, {"quantity": "the barrier to one step of the whole wall, in mJ/m²", "methods_and_checks": ["Plane-wave PAW DFT at 0 K in the DFT code. r²SCAN+rVV10, r²SCAN and PBEsol each have their own structures, and the LDA and HSE06 are single points on the first's, scaled to their own lattices. These barriers are for a periodic cell, and none has been checked against a measurement. In AlN eight defects' effects on one changed by 100% of their mean size, on average, in a cell of twice the area."], "members": [{"member": "HfO₂", "r²SCAN+rVV10": 204.8, "r²SCAN": 196.2, "PBEsol": 191.6, "LDA": 200.6, "HSE06": 175.6}, {"member": "Hf₀.₅Zr₀.₅O₂ (ordered, in planes that alternate along b)", "r²SCAN+rVV10": 148.9, "r²SCAN": 138.4, "PBEsol": 143.0, "LDA": 147.0, "HSE06": 134.0}, {"member": "ZrO₂", "r²SCAN+rVV10": 141.0, "r²SCAN": 131.2, "PBEsol": 134.6, "LDA": 135.8, "HSE06": 121.1}], "agreement": {"margin": 2.0, "all methods": {"on_each_member's_sign": {"agree": 3, "disagree": 0}, "on_each_pair's_order": {"agree": 3, "disagree": 0}}, "r²SCAN against r²SCAN+rVV10": {"on_each_member's_sign": {"agree": 3, "disagree": 0}, "on_each_pair's_order": {"agree": 3, "disagree": 0}, "mean_difference": -9.63, "mean_absolute_difference_as_percent_of_the_mean_size": 5.8, "mean_absolute_difference_in_changes_between_members_as_percent_of_their_mean_size": 3.0}, "PBEsol against r²SCAN+rVV10": {"on_each_member's_sign": {"agree": 3, "disagree": 0}, "on_each_pair's_order": {"agree": 3, "disagree": 0}, "mean_difference": -8.5, "mean_absolute_difference_as_percent_of_the_mean_size": 5.2, "mean_absolute_difference_in_changes_between_members_as_percent_of_their_mean_size": 11.4}, "LDA against r²SCAN+rVV10": {"on_each_member's_sign": {"agree": 3, "disagree": 0}, "on_each_pair's_order": {"agree": 3, "disagree": 0}, "mean_difference": -3.77, "mean_absolute_difference_as_percent_of_the_mean_size": 2.3, "mean_absolute_difference_in_changes_between_members_as_percent_of_their_mean_size": 5.2}, "HSE06 against r²SCAN+rVV10": {"on_each_member's_sign": {"agree": 3, "disagree": 0}, "on_each_pair's_order": {"agree": 3, "disagree": 0}, "mean_difference": -21.3, "mean_absolute_difference_as_percent_of_the_mean_size": 12.9, "mean_absolute_difference_in_changes_between_members_as_percent_of_their_mean_size": 22.4}}}]}